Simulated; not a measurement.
{"subject": "Diffusion of C as an interstitial along the coincidence interface of NiAl(110) with Si-terminated 3C-SiC(111)", "series": ["Interstitials diffusing along the coincidence interface of NiAl(110) with Si-terminated 3C-SiC(111), in which the moving element changes", "Diffusion of C as an interstitial along interfaces of NiAl (CsCl type), in which the liner or cap changes"], "method": "Plane-wave PAW r²SCAN, at a cutoff of 480 eV, with no spin–orbit coupling, zero-point energy, tunnelling or entropy. The periodic cell has 232 sites and one defect, 8.1 Å from its images. Its size is fixed, as are the atoms at its second interface, 12.2 Å away through the NiAl and 10.3 Å on the other side. The perfect crystal's cell has 128 sites, and meshes that are about as dense. A learned potential proposed the defect's forms and the hops between them, some of several atoms at once, from 4.5 Å into the NiAl, where heights are negative, to 1.0 Å beyond the interface. The guest wasn't tried on the sites of the SiC or inside that, where it may lie lower. An optimiser of ours then relaxed on r²SCAN's forces the forms that might be lowest, and the forms and saddles of the lowest routes, aiming at 0.03 eV/Å, on 3 k-points and with a Gaussian smearing of 0.25 eV. Those runs had no spin. Hops in which atoms pass from site to site in a ring round the cell, or that take an antisite about half its width from the rest of the defect, were left out. Each relaxed hop was traced from end to end, in steps that move no atom by more than about 1 Å, so a short one may have no points but its ends and its top. No frequencies were calculated. Each energy is a single point on 22 k-points, with a search for lower electronic states, extrapolated from a smearing of 0.15 eV. There the program solves a few k-points and interpolates to the rest, and the search's trials take a coarser mesh. The other methods are such single points on r²SCAN's deciding structures, on 22 k-points, scaled to their own volume of NiAl: PBEsol (390 eV, lengths × 0.9993) and RPBE (390 eV, lengths × 1.0186). Lengths, charges and moments are r²SCAN's. A route is a chain of hops that carries C on without end, at least partly along the named direction, and its migration barrier is its highest point over that defect's lowest form. Each migration barrier counts from the lowest state in its own cell, so where the interface binds the mover it can have a higher one than the crystal and still carry more.", "known_errors": "In random cases without a gap, a second search, twice as hard and on another potential, changed the easiest direction's value by 0.03 eV on average (2% of the mean value), and by over 0.1 eV in 4 of 32, and the other direction's by 0.02 eV on average (1% of the mean value), and by over 0.1 eV in 3 of 32. In tests, mostly of metals' grain boundaries, a new search in a cell of about twice the area changed the easiest direction's value by 0.15 eV on average (8% of the mean value), and by over 0.1 eV in 7 of 12, and the other direction's by 0.13 eV on average (6% of the mean value), and by over 0.1 eV in 3 of 11. One ordered boundary or interface at 0 K isn't a real one, which is more disordered and has many routes.", "lab_check": "This sort missed its lab check, of activation energies along wires' interfaces. Differences between liners or caps were off by 0.39 eV, or 128% of their measured size. Real liners and caps are often amorphous, and ours are crystals.", "clean_interface": {"method": "r²SCAN", "surface_cells_of_wire_and_partner": [10, 14], "angle_between_their_shortest_lattice_vectors_deg": 10.9, "wire_strain_percent": 0, "partner_principal_strains_percent": [1.4, -0.6], "wire_thickness_A": 12.2, "partner_thickness_A": 10.4, "wire_atoms_in_a_full_layer": 20, "wire_atoms_added_at_the_interface": 0, "wires_outer_layers": [{"atoms": 20, "spacing_from_the_partners_first_layer_A": 2.3}], "pairs_across_the_interface": {"Al-C": {"shortest_A": 3.08}, "Al-Si": {"shortest_A": 2.46, "within_2.78_A": {"pairs_per_nm2": 5.2, "mean_A": 2.58}}, "Ni-C": {"shortest_A": 2.21, "within_2.4_A": {"pairs_per_nm2": 0.9, "mean_A": 2.21}}, "Ni-Si": {"shortest_A": 2.33, "within_2.82_A": {"pairs_per_nm2": 11.2, "mean_A": 2.45}}}, "work_of_separation_J_m2": 3.04, "work_of_adhesion_against_a_perfect_face_J_m2": 3.04, "work_of_parting_one_layer_within_the_wire_J_m2": 3.46, "found_by": "learned potentials' searches over translations and the number of the wire's formula units, with the lowest forms relaxed in r²SCAN. The orientation and termination were chosen, and the interface was kept sharp."}, "in_the_perfect_crystal": [{"defect": "C as an interstitial", "searched": {"PET-MAD": {"starts": 23, "forms": 2, "paths": 14}, "r²SCAN": {"forms": 2, "paths": 1}}, "forms": [{"form": "A", "C": {"neighbours_A": {"Al": [1.86, 1.86], "Ni": [1.95, 1.95, 1.95, 1.95]}, "next_atom_beyond_those_A": 3.22, "Voronoi_volume_A3": 7.1}, "over_the_lowest_form_eV": {"r²SCAN": 0.0}}, {"form": "B", "C": {"neighbours_A": {"Ni": [1.8, 1.8], "Al": [2.04, 2.04, 2.04, 2.04]}, "next_atom_beyond_those_A": 3.25, "Voronoi_volume_A3": 7.5, "Bader_charge_e": -2.45}, "over_the_lowest_form_eV": {"r²SCAN": 0.06}}], "main_hops": [{"hop": 1, "between_forms": ["B", "A"], "atoms_that_move_A": [["C", 1.43]], "C_at_the_top": {"neighbours_A": {"Ni": [1.85, 1.85], "Al": [1.92, 1.92]}, "next_atom_beyond_those_A": 2.41, "Voronoi_volume_A3": 7.9, "Bader_charge_e": -2.1}, "top_over_its_two_ends_eV": {"r²SCAN": [0.37, 0.43]}, "top_over_the_lowest_form_eV": {"r²SCAN": 0.43}}], "lowest_route_in_any_direction": {"hops_in_a_repeat": 2, "repeat_A": 2.86, "highest_hop": 1, "migration_barrier_eV": {"r²SCAN": 0.43, "PBEsol": 0.42, "RPBE": 0.41}}}], "at_the_interface": [{"defect": "C as an interstitial", "searched": {"PET-MAD": {"starts": 224, "forms": 83, "paths": 744}, "r²SCAN": {"forms": 20, "paths": 21, "further_tops_looked_at": 36}}, "forms": [{"form": "A", "C": {"height_A": -0.58, "neighbours_A": {"Si": [1.85], "Ni": [1.88, 1.95], "Al": [2.02, 2.09]}, "next_atom_beyond_those_A": 2.58, "Voronoi_volume_A3": 8.9, "Bader_charge_e": -2.34}, "over_the_lowest_form_eV": {"r²SCAN": 0.0}}, {"form": "B", "C": {"height_A": -0.57, "neighbours_A": {"Ni": [1.87, 1.95], "Si": [1.89], "Al": [2.01, 2.16]}, "next_atom_beyond_those_A": 2.57, "Voronoi_volume_A3": 9.0, "Bader_charge_e": -2.26}, "over_the_lowest_form_eV": {"r²SCAN": 0.17}}, {"form": "C", "C": {"height_A": -0.56, "neighbours_A": {"Si": [1.85], "Ni": [1.93, 1.95], "Al": [2.0, 2.12]}, "next_atom_beyond_those_A": 2.58, "Voronoi_volume_A3": 8.9, "Bader_charge_e": -2.41}, "atoms_between_sites": ["C", "Ni", "Ni"], "host_atoms_well_off_their_sites": 1, "over_the_lowest_form_eV": {"r²SCAN": 0.66}}, {"form": "D", "C": {"height_A": -0.5, "neighbours_A": {"Al": [1.87, 1.97], "Si": [1.87], "Ni": [2.05, 2.13]}, "next_atom_beyond_those_A": 2.65, "Voronoi_volume_A3": 9.1, "Bader_charge_e": -2.35}, "over_the_lowest_form_eV": {"r²SCAN": 1.19}}, {"form": "E", "C": {"height_A": -0.5, "neighbours_A": {"Si": [1.88], "Ni": [1.88, 2.19], "Al": [1.93, 1.96]}, "next_atom_beyond_those_A": 2.7, "Voronoi_volume_A3": 9.1, "Bader_charge_e": -2.26}, "over_the_lowest_form_eV": {"r²SCAN": 1.21}}, {"form": "F", "C": {"height_A": -0.53, "neighbours_A": {"Ni": [1.88, 2.1], "Al": [1.9, 2.0], "Si": [1.91]}, "next_atom_beyond_those_A": 2.67, "Voronoi_volume_A3": 9.0, "Bader_charge_e": -2.24}, "over_the_lowest_form_eV": {"r²SCAN": 1.32}}, {"form": "G", "C": {"height_A": -0.15, "neighbours_A": {"Al": [1.94, 2.02], "Si": [1.94, 2.19], "Ni": [2.1, 2.35]}, "next_atom_beyond_those_A": 2.46, "Voronoi_volume_A3": 8.9, "Bader_charge_e": -2.41}, "over_the_lowest_form_eV": {"r²SCAN": 1.33}}, {"form": "H", "C": {"height_A": -0.96, "neighbours_A": {"Ni": [1.75, 1.76], "Al": [2.07, 2.1, 2.2]}, "next_atom_beyond_those_A": 2.71, "Voronoi_volume_A3": 8.9, "Bader_charge_e": -1.86}, "over_the_lowest_form_eV": {"r²SCAN": 1.33}}, {"form": "I", "C": {"height_A": -0.52, "neighbours_A": {"Si": [1.85], "Al": [1.86, 1.97], "Ni": [1.98, 2.11]}, "next_atom_beyond_those_A": 2.7, "Voronoi_volume_A3": 8.9, "Bader_charge_e": -2.36}, "over_the_lowest_form_eV": {"r²SCAN": 1.38}}, {"form": "J", "C": {"height_A": -0.53, "neighbours_A": {"Si": [1.86], "Al": [1.89, 1.96], "Ni": [1.92, 2.12]}, "next_atom_beyond_those_A": 2.71, "Voronoi_volume_A3": 8.9, "Bader_charge_e": -2.35}, "atoms_between_sites": ["Al", "C", "Ni", "Ni"], "host_atoms_well_off_their_sites": 2, "over_the_lowest_form_eV": {"r²SCAN": 1.59}}, {"form": "K", "C": {"height_A": -0.29, "neighbours_A": {"Si": [1.88], "Al": [1.9, 1.99], "Ni": [2.13, 2.16]}, "next_atom_beyond_those_A": 2.59, "Voronoi_volume_A3": 9.0, "Bader_charge_e": -2.35}, "atoms_between_sites": ["C", "Ni", "Ni"], "host_atoms_well_off_their_sites": 2, "over_the_lowest_form_eV": {"r²SCAN": 1.78}}, {"form": "L", "C": {"height_A": -2.05, "neighbours_A": {"Ni": [1.83, 1.84], "Al": [2.01, 2.04, 2.05, 2.1]}, "next_atom_beyond_those_A": 3.03, "Voronoi_volume_A3": 7.8, "Bader_charge_e": -2.43}, "over_the_lowest_form_eV": {"r²SCAN": 1.82}}, {"form": "M", "C": {"height_A": -0.37, "neighbours_A": {"Si": [1.89], "Al": [1.9, 2.01], "Ni": [2.0, 2.18]}, "next_atom_beyond_those_A": 2.46, "Voronoi_volume_A3": 8.9, "Bader_charge_e": -2.32}, "atoms_between_sites": ["C", "Ni", "Ni"], "host_atoms_well_off_their_sites": 2, "over_the_lowest_form_eV": {"r²SCAN": 2.17}}], "main_hops": [{"hop": 1, "between_forms": ["E", "F"], "atoms_that_move_A": [["C", 1.34], ["Ni", 0.99], ["Ni", 0.92]], "C_at_the_top": {"height_A": -0.85, "neighbours_A": {"Ni": [1.85, 1.9, 2.23], "Al": [1.89, 1.94], "Si": [2.36]}, "next_atom_beyond_those_A": 2.72, "Voronoi_volume_A3": 8.5, "Bader_charge_e": -1.95}, "top_over_its_two_ends_eV": {"r²SCAN": [0.34, 0.23]}, "top_over_the_lowest_form_eV": {"r²SCAN": 1.54}}, {"hop": 2, "between_forms": ["F", "B"], "atoms_that_move_A": [["C", 1.62]], "C_at_the_top": {"height_A": -0.47, "neighbours_A": {"Ni": [1.78], "Si": [1.81], "Al": [1.87, 2.14]}, "next_atom_beyond_those_A": 2.75, "Voronoi_volume_A3": 10.3, "Bader_charge_e": -2.15}, "top_over_its_two_ends_eV": {"r²SCAN": [0.3, 1.45]}, "top_over_the_lowest_form_eV": {"r²SCAN": 1.62}}, {"hop": 3, "between_forms": ["D", "B"], "atoms_that_move_A": [["C", 2.82]], "C_at_the_top": {"height_A": -0.38, "neighbours_A": {"Si": [1.82], "Al": [1.84], "Ni": [1.88]}, "next_atom_beyond_those_A": 2.19, "Voronoi_volume_A3": 9.7, "Bader_charge_e": -2.2}, "top_over_its_two_ends_eV": {"r²SCAN": [0.69, 1.7]}, "top_over_the_lowest_form_eV": {"r²SCAN": 1.87}}, {"hop": 4, "between_forms": ["H", "E"], "atoms_that_move_A": [["C", 1.86]], "C_at_the_top": {"height_A": -0.28, "neighbours_A": {"Ni": [1.79, 2.02], "Si": [1.86], "Al": [1.92]}, "next_atom_beyond_those_A": 2.5, "Voronoi_volume_A3": 9.4, "Bader_charge_e": -1.83}, "top_over_its_two_ends_eV": {"r²SCAN": [0.56, 0.68]}, "top_over_the_lowest_form_eV": {"r²SCAN": 1.89}}, {"hop": 5, "between_forms": ["G", "C"], "atoms_that_move_A": [["C", 2.17], ["Ni", 1.15]], "C_at_the_top": {"height_A": -0.34, "neighbours_A": {"Si": [1.82], "Al": [1.86, 2.08], "Ni": [1.87]}, "next_atom_beyond_those_A": 2.61, "Voronoi_volume_A3": 9.8, "Bader_charge_e": -2.23}, "top_over_its_two_ends_eV": {"r²SCAN": [0.84, 1.51]}, "top_over_the_lowest_form_eV": {"r²SCAN": 2.17}}, {"hop": 6, "between_forms": ["M", "J"], "atoms_that_move_A": [["C", 1.15], ["Ni", 0.84]], "C_at_the_top": {"height_A": -0.31, "neighbours_A": {"Al": [1.92, 2.01], "Si": [1.96, 2.19], "Ni": [2.07, 2.11]}, "next_atom_beyond_those_A": 2.6, "Voronoi_volume_A3": 8.6, "Bader_charge_e": -2.38}, "top_over_its_two_ends_eV": {"r²SCAN": [0.01, 0.59]}, "top_over_the_lowest_form_eV": {"r²SCAN": 2.18}}, {"hop": 7, "between_forms": ["M", "K"], "atoms_that_move_A": [["Ni", 1.2], ["Ni", 0.99]], "Ni_at_the_top": {"height_A": -0.63, "neighbours_A": {"Si": [2.29, 2.62], "Al": [2.39, 2.45, 2.54, 2.68, 2.84], "C": [2.43], "Ni": [2.68]}, "next_atom_beyond_those_A": 3.07, "Voronoi_volume_A3": 13.6, "Bader_charge_e": -1.17}, "top_over_its_two_ends_eV": {"r²SCAN": [0.03, 0.41]}, "top_over_the_lowest_form_eV": {"r²SCAN": 2.19}}, {"hop": 8, "between_forms": ["I", "L"], "atoms_that_move_A": [["C", 1.72]], "C_at_the_top": {"height_A": -1.59, "neighbours_A": {"Ni": [1.87, 1.91, 2.19], "Al": [1.91, 1.92]}, "next_atom_beyond_those_A": 2.54, "Voronoi_volume_A3": 8.6, "Bader_charge_e": -1.98}, "top_over_its_two_ends_eV": {"r²SCAN": [0.84, 0.39]}, "top_over_the_lowest_form_eV": {"r²SCAN": 2.21}}], "lowest_route_along_[001]": {"hops_in_a_repeat": 13, "repeat_A": {"[001]": 14.32, "[1-10]": 0.0}, "highest_hop": 8, "migration_barrier_eV": {"r²SCAN": 2.21, "PBEsol": 2.12, "RPBE": 1.98}}, "lowest_route_along_[1-10]": {"hops_in_a_repeat": 6, "repeat_A": {"[001]": 0.0, "[1-10]": 8.1}, "highest_hop": 4, "migration_barrier_eV": {"r²SCAN": 1.89, "PBEsol": 1.84, "RPBE": 1.69}}}], "result": {"in the perfect crystal": {"migration_barrier_eV": {"r²SCAN": 0.43, "PBEsol": 0.42, "RPBE": 0.41}}, "along [001]": {"migration_barrier_eV": {"r²SCAN": 2.21, "PBEsol": 2.12, "RPBE": 1.98}}, "along [1-10]": {"migration_barrier_eV": {"r²SCAN": 1.89, "PBEsol": 1.84, "RPBE": 1.69}}, "segregation_energy_eV_negative_if_bound": {"r²SCAN": -2.25, "PBEsol": -2.04, "RPBE": -1.97}, "easiest_top_over_the_lowest_state_in_the_perfect_crystal_eV": {"r²SCAN": -0.36, "PBEsol": -0.2, "RPBE": -0.27}, "easiest_direction_less_the_perfect_crystal_eV": {"r²SCAN": 1.46, "PBEsol": 1.42, "RPBE": 1.29}, "agreement": "The methods agree on the sign. In r²SCAN, PBEsol and RPBE the migration barrier is higher along the interface. They span 0.17 eV, or 12% of the largest.", "with_the_segregation_energy_counted": {"about": "That difference plus the segregation energy is the change in the activation energy of the flux that this defect carries, while it's dilute and in equilibrium with the perfect crystal. A strongly bound one soon fills its sites, and then gains less. Another defect may carry more.", "easiest_direction_less_the_perfect_crystal_eV": {"r²SCAN": -0.79, "PBEsol": -0.62, "RPBE": -0.68}, "agreement": "The methods agree on the sign. In r²SCAN, PBEsol and RPBE that flux has a lower activation energy along the interface. They span 0.17 eV, or 22% of the largest."}, "log10_rates": {"about": "The common logarithm of (kT/h) exp(−E/kT), per second, with that migration barrier as E. The prefactor is assumed, and entropies and correlation are left out, so it may be off by a few powers of ten. It's for a defect that is already there.", "at_100_C": {"easiest direction": {"r²SCAN": -12.6, "PBEsol": -12.0, "RPBE": -9.9, "spread": 2.7}, "perfect crystal": {"r²SCAN": 7.1, "PBEsol": 7.2, "RPBE": 7.4, "spread": 0.3}}, "at_400_C": {"easiest direction": {"r²SCAN": -1.0, "PBEsol": -0.6, "RPBE": 0.5, "spread": 1.5}, "perfect crystal": {"r²SCAN": 9.9, "PBEsol": 10.0, "RPBE": 10.1, "spread": 0.2}}}}, "structures": {"of": "C as an interstitial, at the interface, relaxed in r²SCAN", "cell_A": [[0.0, 8.0993, 0.0], [-14.3177, 0.0, 0.0], [-0.8607, 0.5559, 22.5271]], "interface_at_z_A": 11.26, "symbols": "Ni Al Ni Al Ni Al Ni Al Ni Al Ni Al Ni Al Ni Al Ni Al Ni Al Si Si Si Si Si Si Si Si Si Si Si Si Si Si C C C C C C C C C C C C C C Ni Al Ni Al Ni Al Ni Al Ni Al Ni Al Ni Al Ni Al Ni Al Ni Al Ni Al Ni Al Ni Al Ni Al Ni Al Ni Al Ni Al Ni Al Ni Al Ni Al Ni Al Ni Al Ni Al Ni Al Ni Al Ni Al Ni Al Ni Al Ni Al Ni Al Ni Al Ni Al Ni Al Ni Al Ni Al Ni Al Ni Al Ni Al Ni Al Ni Al Ni Al Ni Al Ni Al Ni Al Ni Al Ni Al Ni Al Ni Al Ni Al Ni Al Si Si Si Si Si Si Si Si Si Si Si Si Si Si C C C C C C C C C C C C C C Si Si Si Si Si Si Si Si Si Si Si Si Si Si C C C C C C C C C C C C C C Si Si Si Si Si Si Si Si Si Si Si Si Si Si C C C C C C C C C C C C C C C", "lowest_form_A": [[3.3, -7.8, 0.06], [3.6, -5.19, 22.38], [3.07, -3.89, 0.06], [4.56, -1.76, 0.01], [5.9, -7.74, 0.18], [6.37, -5.08, 22.5], [5.03, -3.13, 22.41], [7.32, -1.6, 0.0], [8.5, -7.68, 0.1], [9.15, -5.04, 22.47], [8.68, -3.48, 0.05], [9.3, -0.97, 22.52], [10.6, -7.08, 22.41], [12.08, -5.1, 22.45], [11.54, -3.57, 0.05], [12.23, -1.12, 22.46], [-0.55, -7.27, 22.4], [0.71, -5.25, 22.44], [0.19, -3.8, 0.05], [0.87, -1.23, 22.45], [12.34, -2.33, 19.96], [1.07, -2.9, 19.98], [4.13, -3.46, 20.0], [7.25, -4.01, 20.0], [10.3, -4.6, 19.94], [13.34, -5.19, 19.94], [2.07, -5.78, 19.99], [5.16, -6.37, 20.08], [8.26, -6.94, 20.05], [11.32, -7.52, 19.98], [0.05, 0.02, 19.97], [3.09, -0.55, 20.0], [6.19, -1.16, 19.96], [9.28, -1.75, 19.97], [-0.62, -3.47, 20.56], [2.45, -4.05, 20.63], [5.53, -4.59, 20.65], [8.61, -5.18, 20.53], [11.64, -5.78, 20.58], [0.36, -6.33, 20.63], [3.43, -6.91, 20.68], [6.54, -7.54, 20.73], [9.64, 0.0, 20.66], [12.68, -0.56, 20.57], [1.4, -1.14, 20.51], [4.49, -1.73, 20.64], [7.57, -2.28, 20.61], [10.65, -2.88, 20.56], [3.05, -5.78, 1.97], [4.48, -3.72, 1.99], [3.08, -1.71, 1.93], [4.48, -7.76, 2.09], [5.86, -5.72, 1.97], [7.28, -3.66, 1.99], [5.9, -1.64, 2.03], [7.29, -7.7, 2.1], [8.68, -5.65, 1.93], [10.15, -3.64, 1.99], [8.73, -1.6, 2.02], [10.15, -7.68, 1.94], [11.55, -5.68, 1.89], [13.05, -3.68, 1.96], [11.64, -1.64, 1.93], [13.05, -7.73, 1.84], [0.15, -5.74, 1.92], [1.62, -3.73, 1.98], [0.22, -1.68, 1.86], [1.63, -7.78, 1.91], [3.03, -3.7, 4.01], [4.45, -1.68, 4.03], [3.01, -7.73, 4.02], [4.46, -5.71, 4.04], [5.89, -3.69, 4.0], [7.32, -1.66, 4.04], [5.9, -7.74, 4.09], [7.34, -5.7, 4.02], [8.76, -3.66, 3.98], [10.21, -1.65, 3.98], [8.78, -7.75, 4.0], [10.19, -5.71, 3.98], [11.64, -3.67, 3.98], [13.09, -1.65, 3.94], [11.64, -7.75, 3.9], [13.03, -5.72, 3.96], [0.18, -3.69, 3.98], [1.6, -1.66, 3.97], [0.17, -7.72, 3.89], [1.59, -5.72, 3.98], [3.01, -1.65, 6.05], [4.45, -7.74, 6.04], [3.0, -5.71, 6.04], [4.47, -3.68, 6.03], [5.9, -1.65, 6.06], [7.38, -7.74, 6.03], [5.96, -5.74, 6.03], [7.34, -3.7, 6.03], [8.79, -1.67, 6.02], [10.24, -7.74, 5.97], [8.8, -5.73, 6.07], [10.19, -3.7, 5.98], [11.66, -1.68, 5.98], [13.07, -7.74, 5.94], [11.63, -5.7, 6.05], [13.08, -3.69, 5.98], [0.18, -1.67, 6.03], [1.57, -7.73, 6.0], [0.16, -5.7, 6.01], [1.6, -3.68, 6.03], [3.0, -7.69, 8.01], [4.55, -5.7, 7.95], [3.03, -3.65, 8.06], [4.45, -1.63, 8.07], [5.96, -7.74, 8.0], [7.4, -5.72, 8.1], [5.92, -3.67, 8.07], [7.38, -1.68, 8.04], [8.86, -7.79, 8.01], [10.24, -5.75, 8.14], [8.81, -3.7, 8.04], [10.25, -1.69, 8.0], [11.67, -7.83, 7.96], [12.99, -5.73, 8.05], [11.64, -3.66, 7.94], [13.11, -1.67, 8.05], [0.14, -7.7, 8.0], [1.59, -5.69, 8.1], [0.15, -3.71, 8.04], [1.59, -1.64, 8.1], [3.39, -5.62, 9.93], [4.53, -3.53, 10.07], [3.01, -1.46, 10.14], [4.54, -7.75, 10.01], [5.88, -5.75, 10.08], [7.37, -3.65, 10.04], [5.99, -1.55, 10.04], [7.42, -7.76, 10.02], [8.81, -5.81, 10.26], [10.22, -3.72, 10.01], [8.89, -1.69, 10.01], [10.26, -7.8, 10.02], [11.54, -5.8, 10.79], [12.96, -3.68, 10.01], [11.69, -1.75, 10.05], [13.02, -7.78, 10.04], [-0.19, -5.65, 10.14], [1.59, -3.74, 10.05], [0.24, -1.65, 10.26], [1.56, -7.64, 10.03], [3.08, -0.65, 12.4], [6.12, -1.21, 12.36], [9.16, -1.76, 12.32], [12.22, -2.32, 12.34], [1.0, -2.86, 12.43], [4.08, -3.48, 12.5], [7.14, -4.08, 12.49], [10.2, -4.68, 12.48], [13.35, -5.27, 12.4], [2.02, -5.81, 12.5], [5.13, -6.36, 12.38], [8.2, -6.94, 12.43], [11.26, -7.56, 12.48], [0.02, -0.09, 12.45], [4.45, -1.75, 13.12], [7.5, -2.33, 13.07], [10.54, -2.91, 13.02], [13.62, -3.49, 13.01], [2.37, -4.06, 13.09], [5.45, -4.65, 13.12], [8.51, -5.23, 13.12], [11.61, -5.8, 13.06], [0.34, -6.43, 13.11], [3.42, -6.96, 13.03], [6.49, -7.54, 13.03], [9.55, -0.03, 13.04], [12.62, -0.61, 13.07], [1.39, -1.18, 13.13], [1.4, -1.17, 14.99], [4.46, -1.74, 14.98], [7.51, -2.32, 14.95], [10.57, -2.91, 14.93], [13.64, -3.49, 14.93], [2.4, -4.06, 14.98], [5.47, -4.65, 15.0], [8.53, -5.22, 15.0], [11.61, -5.8, 14.97], [0.35, -6.4, 14.98], [3.44, -6.96, 14.94], [6.5, -7.54, 14.94], [9.56, -0.02, 14.94], [12.63, -0.6, 14.96], [2.76, -2.32, 15.61], [5.82, -2.9, 15.6], [8.88, -3.47, 15.58], [11.95, -4.05, 15.55], [0.69, -4.64, 15.57], [3.77, -5.22, 15.6], [6.83, -5.8, 15.61], [9.91, -6.38, 15.58], [12.96, -6.96, 15.58], [1.74, -7.53, 15.6], [4.8, 0.0, 15.59], [7.86, -0.58, 15.57], [10.93, -1.17, 15.56], [-0.32, -1.75, 15.57], [-0.3, -1.74, 17.46], [2.77, -2.32, 17.49], [5.84, -2.9, 17.48], [8.9, -3.47, 17.46], [11.96, -4.04, 17.44], [0.71, -4.63, 17.46], [3.78, -5.22, 17.5], [6.85, -5.8, 17.51], [9.92, -6.37, 17.48], [12.98, -6.95, 17.46], [1.74, -7.52, 17.48], [4.81, 0.01, 17.48], [7.88, -0.57, 17.47], [10.94, -1.16, 17.46], [1.07, -2.9, 18.08], [4.14, -3.47, 18.11], [7.2, -4.04, 18.1], [10.27, -4.62, 18.05], [13.32, -5.2, 18.06], [2.07, -5.78, 18.11], [5.15, -6.36, 18.16], [8.22, -6.95, 18.13], [11.28, -7.52, 18.09], [0.03, 0.02, 18.08], [3.12, -0.57, 18.11], [6.18, -1.14, 18.09], [9.25, -1.72, 18.08], [12.32, -2.31, 18.06], [1.68, -5.73, 10.68]], "top_of_the_easiest_route_A": [[3.3, -7.8, 0.06], [3.6, -5.19, 22.38], [3.07, -3.89, 0.06], [4.56, -1.76, 0.01], [5.9, -7.74, 0.18], [6.37, -5.08, 22.5], [5.03, -3.13, 22.41], [7.32, -1.6, 0.0], [8.5, -7.68, 0.1], [9.15, -5.04, 22.47], [8.68, -3.48, 0.05], [9.3, -0.97, 22.52], [10.6, -7.08, 22.41], [12.08, -5.1, 22.45], [11.54, -3.57, 0.05], [12.23, -1.12, 22.46], [-0.55, -7.27, 22.4], [0.71, -5.25, 22.44], [0.19, -3.8, 0.05], [0.87, -1.23, 22.45], [12.34, -2.33, 19.96], [1.07, -2.9, 19.98], [4.13, -3.46, 20.0], [7.25, -4.01, 20.0], [10.3, -4.6, 19.94], [13.34, -5.19, 19.94], [2.07, -5.78, 19.99], [5.16, -6.37, 20.08], [8.26, -6.94, 20.05], [11.32, -7.52, 19.98], [0.05, 0.02, 19.97], [3.09, -0.55, 20.0], [6.19, -1.16, 19.96], [9.28, -1.75, 19.97], [-0.62, -3.47, 20.56], [2.45, -4.05, 20.63], [5.53, -4.59, 20.65], [8.61, -5.18, 20.53], [11.64, -5.78, 20.58], [0.36, -6.33, 20.63], [3.43, -6.91, 20.68], [6.54, -7.54, 20.73], [9.64, 0.0, 20.66], [12.68, -0.56, 20.57], [1.4, -1.14, 20.51], [4.49, -1.73, 20.64], [7.57, -2.28, 20.61], [10.65, -2.88, 20.56], [3.06, -5.77, 1.97], [4.49, -3.71, 1.98], [3.09, -1.7, 1.92], [4.49, -7.75, 2.09], [5.86, -5.71, 1.97], [7.29, -3.66, 1.99], [5.91, -1.65, 2.02], [7.29, -7.69, 2.1], [8.69, -5.64, 1.94], [10.16, -3.63, 1.98], [8.74, -1.59, 2.01], [10.15, -7.67, 1.93], [11.56, -5.67, 1.88], [13.05, -3.67, 1.95], [11.64, -1.62, 1.92], [13.06, -7.72, 1.84], [0.15, -5.73, 1.92], [1.63, -3.72, 1.97], [0.22, -1.67, 1.86], [1.64, -7.77, 1.9], [3.03, -3.68, 3.98], [4.45, -1.64, 4.03], [3.02, -7.69, 4.01], [4.48, -5.68, 4.03], [5.9, -3.65, 4.01], [7.33, -1.63, 4.04], [5.9, -7.71, 4.1], [7.35, -5.67, 4.03], [8.77, -3.64, 3.98], [10.24, -1.62, 3.96], [8.79, -7.72, 4.0], [10.2, -5.68, 3.98], [11.65, -3.64, 3.97], [13.1, -1.62, 3.93], [11.65, -7.72, 3.89], [13.04, -5.69, 3.95], [0.18, -3.68, 3.96], [1.61, -1.64, 3.96], [0.18, -7.69, 3.89], [1.6, -5.69, 3.97], [2.99, -1.6, 6.02], [4.46, -7.68, 6.04], [3.02, -5.66, 6.03], [4.46, -3.64, 6.02], [5.91, -1.61, 6.04], [7.39, -7.69, 6.03], [5.94, -5.65, 6.06], [7.38, -3.66, 6.01], [8.85, -1.63, 5.97], [10.26, -7.7, 5.97], [8.82, -5.69, 6.08], [10.23, -3.67, 5.97], [11.69, -1.64, 5.98], [13.09, -7.7, 5.94], [11.66, -5.66, 6.05], [13.09, -3.65, 5.96], [0.19, -1.63, 6.02], [1.59, -7.69, 6.0], [0.16, -5.66, 5.98], [1.6, -3.64, 6.0], [3.05, -7.62, 8.04], [4.5, -5.6, 8.05], [2.99, -3.66, 8.05], [4.42, -1.62, 7.98], [5.95, -7.7, 7.98], [7.4, -5.69, 8.12], [5.95, -3.65, 8.02], [7.46, -1.64, 7.94], [8.87, -7.74, 8.02], [10.28, -5.72, 8.13], [8.88, -3.68, 8.0], [10.29, -1.65, 7.99], [11.7, -7.78, 7.95], [13.04, -5.68, 8.07], [11.69, -3.63, 7.94], [13.14, -1.62, 8.06], [0.17, -7.65, 8.02], [1.55, -5.65, 8.02], [0.15, -3.65, 8.01], [1.62, -1.58, 8.11], [2.82, -5.61, 10.04], [4.45, -3.64, 10.04], [3.3, -1.36, 10.25], [4.52, -7.36, 9.98], [6.01, -5.57, 10.23], [7.45, -3.63, 9.99], [5.99, -1.73, 9.74], [7.41, -7.74, 10.0], [8.89, -5.79, 10.25], [10.28, -3.7, 10.0], [8.9, -1.67, 9.98], [10.3, -7.78, 10.01], [11.6, -5.79, 10.83], [13.05, -3.68, 10.02], [11.73, -1.74, 10.05], [13.06, -7.7, 10.02], [0.08, -5.61, 10.07], [1.58, -3.54, 10.03], [0.21, -1.53, 10.31], [1.62, -7.67, 10.02], [3.1, -0.68, 12.48], [6.0, -1.16, 12.57], [9.13, -1.75, 12.29], [12.21, -2.32, 12.33], [0.99, -2.88, 12.44], [4.07, -3.5, 12.53], [7.09, -4.11, 12.46], [10.17, -4.68, 12.46], [13.35, -5.25, 12.37], [2.09, -5.82, 12.33], [5.16, -6.38, 12.42], [8.19, -6.96, 12.43], [11.26, -7.57, 12.47], [0.03, -0.12, 12.42], [4.39, -1.81, 13.26], [7.43, -2.33, 13.03], [10.52, -2.91, 13.0], [13.6, -3.49, 13.02], [2.36, -4.08, 13.06], [5.43, -4.66, 13.15], [8.49, -5.23, 13.1], [11.6, -5.8, 13.04], [0.38, -6.43, 13.0], [3.44, -6.99, 13.03], [6.5, -7.54, 13.12], [9.54, -0.03, 13.04], [12.62, -0.61, 13.06], [1.39, -1.19, 13.14], [1.38, -1.18, 15.0], [4.43, -1.77, 15.08], [7.49, -2.33, 14.95], [10.56, -2.91, 14.91], [13.63, -3.49, 14.92], [2.38, -4.08, 14.97], [5.46, -4.65, 15.02], [8.52, -5.23, 14.99], [11.6, -5.8, 14.95], [0.36, -6.4, 14.92], [3.43, -6.97, 14.95], [6.5, -7.53, 15.0], [9.56, -0.03, 14.94], [12.63, -0.61, 14.95], [2.73, -2.34, 15.64], [5.82, -2.91, 15.63], [8.87, -3.47, 15.56], [11.94, -4.05, 15.54], [0.68, -4.65, 15.55], [3.76, -5.23, 15.61], [6.83, -5.8, 15.64], [9.9, -6.38, 15.56], [12.97, -6.95, 15.54], [1.73, -7.53, 15.58], [4.8, -0.0, 15.62], [7.86, -0.59, 15.58], [10.92, -1.17, 15.56], [-0.33, -1.76, 15.57], [-0.31, -1.74, 17.47], [2.75, -2.33, 17.51], [5.84, -2.91, 17.5], [8.9, -3.47, 17.46], [11.96, -4.05, 17.43], [0.7, -4.63, 17.45], [3.78, -5.22, 17.51], [6.85, -5.8, 17.53], [9.91, -6.38, 17.47], [12.98, -6.95, 17.44], [1.73, -7.52, 17.47], [4.8, 0.01, 17.5], [7.88, -0.58, 17.47], [10.94, -1.16, 17.45], [1.05, -2.91, 18.09], [4.13, -3.47, 18.12], [7.2, -4.04, 18.11], [10.27, -4.62, 18.05], [13.32, -5.2, 18.05], [2.07, -5.78, 18.1], [5.15, -6.36, 18.17], [8.22, -6.96, 18.13], [11.28, -7.52, 18.08], [0.03, 0.02, 18.07], [3.11, -0.57, 18.11], [6.18, -1.15, 18.1], [9.25, -1.73, 18.08], [12.31, -2.31, 18.06], [5.1, -0.8, 10.98]]}, "run_times": ["search for forms and paths on the learned potential PET-MAD (233 atoms): 7,748 s on 16 vCPUs (AMD EPYC).", "r²SCAN relaxations of forms, paths and saddles in the DFT code, 62 runs (129 to 233 atoms): 153 to 3,332 s each on 8 vCPUs (AMD EPYC, Intel Xeon).", "search for forms and paths on the learned potential PET-MAD, 14 runs (129 to 233 atoms): 3 to 4,331 s each on 8 vCPUs (AMD EPYC, Intel Xeon).", "r²SCAN single point, with a search for lower electronic states, in the DFT code, 21 runs (233 atoms): 48 to 104 s each on one H100.", "PBEsol stresses of the perfect crystal, for its lattice, in the DFT code (2 atoms): 5 s on 16 vCPUs (AMD EPYC).", "PBEsol single point, with a search for lower electronic states, in the DFT code, 7 runs (129 to 233 atoms): 22 to 35 s each on one H100.", "RPBE stresses of the perfect crystal, for its lattice, in the DFT code (2 atoms): 7 s on 16 vCPUs (AMD EPYC).", "RPBE single point, with a search for lower electronic states, in the DFT code, 7 runs (129 to 233 atoms): 19 to 30 s each on one H100.", "r²SCAN single point, with a search for lower electronic states, in the DFT code, 2 runs (128 to 232 atoms): 32 to 51 s each on one H200.", "PBEsol single point, with a search for lower electronic states, in the DFT code, 2 runs (128 to 232 atoms): 17 to 26 s each on one H200.", "RPBE single point, with a search for lower electronic states, in the DFT code, 2 runs (128 to 232 atoms): 20 to 22 s each on one H200.", "r²SCAN single point, with a search for lower electronic states, in the DFT code, 3 runs (129 atoms): 218 to 463 s each on 16 vCPUs (AMD EPYC 9R45, Intel Xeon)."]}